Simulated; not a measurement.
{"film": "amorphous In–Ga–Zn oxide (In:Ga:Zn = 5:1:3)", "defect": "one F in place of an O", "series": "F atoms in place of O in amorphous In–Ga–Zn oxide (In:Ga:Zn = 5:1:3), from site to site", "method": "Plane-wave PAW DFT in our DFT code, at the one k-point (¼, ¼, ¼) and at the film's own fixed lattice. r²SCAN found the structures, with the middle of a smooth cutoff at 330 eV in the searches and then at 540 eV. HSE06, DD-PBE0 and HISS are single points at those structures, at 510 eV. DD-PBE0 has 1/ε∞ = 0.255 of exact exchange, by the film's calculated ε∞, and HISS is a double range-separated hybrid. An even number of electrons was relaxed without spin, and then tested for a lower magnetic state in r²SCAN, but not in the hybrids. \"HSE06, relaxed\" is no single point, but has each structure converged again in HSE06. At each charge DFT relaxed starting structures about the site. Where a first round of those gave a form of the wanted sort, with an even number of electrons, a learned potential proposed more. The lowest form of that sort was taken, which needn't be the lowest in the cell. Where hops were searched, it then settled, step by step, into any lower minimum that it reaches with its charge kept, either over less than 0.2 eV or, if that minimum is no hop away, by a way no higher than its lowest hop. The film wasn't annealed about it. At +1 it's the ion F⁻ at the chosen O's site, or within 2.5 Å of it. At −1, r²SCAN searched for a form that traps two further electrons on metals, of which one lies within 4.2 Å of that site or of the ion. Where there is none, or the level (+1/−1) lies over the conduction edge, it's a shallow donor as far as this search shows, and any such trap is at most metastable. Its starts had the ion at or beside its site, so that form and level are for an ion that has had no time to diffuse away. Parting into a neutral vacancy and a distant ion is often lower, and is estimated apart, where both were calculated. That adds the vacancy's formation energy to that of the added ion that is its cell's lowest in r²SCAN, with no interaction or barrier. Charge 0 wasn't searched, since all three traps of one electron that we tested gave it to the band in a larger cell. A hop moves the defect by over 1.5 Å, or changes which anions are bonded to each other. It keeps its charge all the way, and in r²SCAN has a barrier back of at least 0.15 eV. Ways on which the charge leaves for a band weren't aimed at, and don't count. A move of under 2.5 Å counts only if the ion both loses a metal and gains one. Changing places with an O was hardly searched. A hop may only cross the void that it's in, and leaving that can take several times as much, so the lowest doesn't show how mobile it is. Its hops were aimed at places between the film's atoms. Most leave its own site vacant, though an O may move in. Those by way of a second vacancy, which may be far lower, weren't searched. A hop's barrier is r²SCAN's highest saddle over the start, with no zero-point energy or correction for images. Where it has several, those within 0.1 eV of that one were tested too, and some lower ones, as where its prefactor is large. Its rate adds the waiting time over any of them that lengthens the wait by a quarter or more in some method. An untested one may still be the slowest. A rate is along that one way, and counts no time in any minimum but the start. A hop's end may fall further. A single hop may be undone, so these aren't the activation energies of diffusion. Climbing-image nudged elastic bands (NEBs) ran towards the likeliest neighbouring minima. A saddle was sought at each hump, and any that converged was relaxed down both sides, until saddles, or NEBs with no hump, joined the two ends, or a few rounds had run. The lowest hops found are given, with each sort of end in turn. Rates are from harmonic transition-state theory with quantum modes and no thermal expansion, times Skodje and Truhlar's tunnelling factor for a parabolic barrier. A prefactor is one saddle's rate divided by exp(−barrier/kT), so it includes the zero-point energy, which the barrier leaves out. Every method's rate has r²SCAN's prefactor, in which any other mode within 15 cm⁻¹ of zero counts as 15. The modes are the whole cell's, at the lower cutoff. Structures and charges are r²SCAN's. A way that was still unjoined after a few rounds of NEBs was dropped, unless those put it under every joined hop, in which case more were run. In, Ga and Zn count as bonded to O, F or N within 2.65, 2.35 and 2.5 Å, and to Cl within 0.35 more. Two anions are bonded within 2.1 Å, or 2.3 with Cl. A metal's count of O leaves out an added O₂. Its bond to O is broken or made if it passes that length by 0.15 Å on both sides.", "film's_making": "The film is modelled by 6 cubic, periodic and stoichiometric cells of 168 atoms, with no surface and no hydrogen of their own. A learned potential cooled each from a melt, at 10 K/ps from 1,900 to 700 K, at no pressure. 2 more of this film's cells were dropped for beginning to crystallise. r²SCAN relaxed the cells to zero pressure, though a cube keeps a shear stress of about 1 GPa, and aged them: it put a vacancy (neutral, and +2) or a proton at each O, or a hydride beside each metal atom, relaxed, undid that and relaxed again, and kept any form that was over 0.04 eV lower with no O–O or metal–metal bond. A wider search can still find lower ones. A sputtered or ALD film isn't made so, and its structure may differ.", "known_errors": "At 14 sites of seven such defects in two compositions, r²SCAN's search was repeated with about twice the starts and paths. Two, of F and Cl in an O's place, found lower starts and hadn't ended. Of the others' 14 lowest barriers, eight stayed within 0.05 eV, and six fell, by 3 to 23%, so a lower hop is often missed. Converged again in cells four times as large, in r²SCAN at the lower cutoff, 13 barriers moved by 0.06 eV (root mean square; 4% of their mean), and one of them by about 20%. Another, which moves 26 atoms, didn't converge there. At the same structures, 94 r²SCAN barriers, none of them O₂'s, differed in VASP by 0.05 eV (root mean square; 4% of their mean), and the oxide ion's by 9%. Against the RPA at the same structures, 131 barriers of F, Cl, N₂ and the oxide ion differed by 8% in r²SCAN, 4% in HSE06, 5% in DD-PBE0 and 14% in HISS (root mean squares, over their mean of 1.3 eV). These defects' prefactors weren't tested, and nor was the harmonic approximation.", "lab_check": "We know of no measured barrier or rate that is surely this defect's, so these values are unchecked.", "cell": {"atoms": "In40 Ga8 Zn24 O96", "side_Å": 12.89, "film's_density_g/cm³": 6.31}, "site": "cell 1, site 163 (In2Zn), an O that was chosen at random, apart from its cell's others", "charges": [{"charge": "+1", "start": {"it_is": "a fluoride ion", "its_anions": [{"atom": "F", "its_metals_(and_how_many_O_each_has)": "In at 2.17 Å (5 O), In at 2.21 Å (5 O), Zn at 2.28 Å (4 O)", "Bader_charge_e": -0.79}]}, "search": "18 relaxations at neighbouring places, 10 NEBs and 12 saddles, some of which may be the same", "hops": [{"hop": "F moves to another place", "its_move_Å": 2.66, "its_metals": {"kept": "none", "lost": "In2Zn", "gained": "InZn"}, "from_its_site_at_the_start_and_the_end_Å": [0.2, 2.8], "an_O_ends_within_1_Å_of_where_it_was": false, "saddles_on_the_way": 1, "film's_change": {"furthest_move": "F by 2.66 Å", "move_over_0.5_Å": "1 F, 2 O and 1 In", "bonds_broken": "3 In–O", "bonds_made": "2 In–O and 1 Ga–O"}, "saddle": {"its_unstable_mode_moves_most": "F", "its_anions": [{"atom": "F", "its_metals_(and_how_many_O_each_has)": "Zn at 2.04 Å (4 O), In at 2.16 Å (5 O)", "Bader_charge_e": -0.8}], "atoms_within_3.5_Å_of_the_moving_F_xyz": "F 0.00 0.00 0.00; Zn -0.77 -0.96 1.63; In 2.12 -0.26 0.31; O -1.66 0.78 -1.79; O 1.13 -1.84 1.47; O 2.15 0.47 -1.77; O -2.61 0.26 1.26; In -1.33 -1.56 -2.08; In -0.83 2.67 -1.22; O 2.12 0.56 2.21; O -0.66 0.13 3.33; O 2.59 -2.08 -0.81", "imaginary_wavenumber_cm⁻¹": 99}, "end": {"it_is": "a fluoride ion", "its_anions": [{"atom": "F", "its_metals_(and_how_many_O_each_has)": "Zn at 2.06 Å (4 O), In at 2.12 Å (4 O)", "Bader_charge_e": -0.79}]}, "end_over_the_start_eV": {"r²SCAN": 1.19, "HSE06": 1.13, "DD-PBE0": 1.14, "HISS": 1.19, "HSE06, relaxed": 1.11}, "barrier_eV": {"r²SCAN": 1.42, "HSE06": 1.4, "DD-PBE0": 1.42, "HISS": 1.53, "HSE06, relaxed": 1.4}, "barrier's_range_across_methods": {"eV": 0.13, "percent_of_their_mean": 9}, "zero-point_change_eV": -0.01, "rates": {"100 °C": {"prefactor_THz": 1.0, "log10_of_the_rate_per_second": {"r²SCAN": -7.2, "HSE06": -6.9, "DD-PBE0": -7.1, "HISS": -8.7, "HSE06, relaxed": -6.9}, "range_in_decades": 1.8}, "250 °C": {"prefactor_THz": 0.96, "log10_of_the_rate_per_second": {"r²SCAN": -1.7, "HSE06": -1.5, "DD-PBE0": -1.7, "HISS": -2.8, "HSE06, relaxed": -1.5}, "range_in_decades": 1.3}, "400 °C": {"prefactor_THz": 0.95, "log10_of_the_rate_per_second": {"r²SCAN": 1.4, "HSE06": 1.5, "DD-PBE0": 1.4, "HISS": 0.5, "HSE06, relaxed": 1.5}, "range_in_decades": 1.0}}}], "barriers_of_the_other_hops_that_were_found,_in_r²SCAN_at_the_lower_cutoff_eV": [1.99, 2.42, 2.99, 3.44]}], "note_on_the_runs": "A run of rough relaxations has up to four, with the time of all and the steps of the longest.", "run_times": ["rough r²SCAN relaxations of a search, in our DFT code, 5 runs (168 atoms): 557 to 1,543 s each on 4 vCPUs (AMD EPYC, Intel Xeon).", "rough r²SCAN bands, with their saddles and descents, in our DFT code, 10 runs (168 atoms): 417 to 8,224 s each on 4 vCPUs (AMD EPYC, Intel Xeon).", "r²SCAN saddle search and single point, in our DFT code (168 atoms): 513 s on 8 vCPUs (Intel Xeon).", "single points in HSE06, DD-PBE0, HISS, with the search for lower states, in our DFT code, 2 runs (168 atoms): 41 to 44 s each on one H100.", "HSE06 saddle search and single point, in our DFT code (168 atoms): 29 s on one H100.", "r²SCAN relaxation and single point, in our DFT code (168 atoms): 262 s on 8 vCPUs (AMD EPYC).", "HSE06 relaxation and single point, in our DFT code (168 atoms): 30 s on one H100.", "the whole cell's rough r²SCAN force constants, by finite differences, in our DFT code, 2 runs (168 atoms): 210 to 228 s each on one H100."]}